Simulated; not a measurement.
{"property": "energy of slip along a plane", "host": "Ni2Si", "host_structure": "Co2Si-type", "slip": "slip by [0 1 0] on (0 0 1)", "series": ["The slip by [0 1 0] on (0 0 1) in Co2Si-type crystals", "Slip in Co2Si-type Ni2Si"], "definition": "It's the generalised stacking-fault energy: the excess over the perfect crystal, for each unit of area, as the crystal above a plane slips on that below. Its highest value is the unstable fault energy, and isn't a dislocation's Peierls barrier. On the straight path the atoms and the cell relax only along the normal. Its second half mirrors its first. On the free path they also relax sideways, at right angles to the vector. No atom relaxes along the vector, and the plane keeps its smallest cell, so a lower route may exist. This slip was chosen for its wide gap and short vector, and needn't be one that the crystal uses. Where the plane has unlike gaps between its layers of atoms, the curve is for one of them, which the structure shows.", "method": "r²SCAN, with plane waves and PAW, in a leaning periodic cell of 36 atoms with no vacuum, and one slip plane in its 21 Å. The learned potential PET-MAD mapped 143 shifts, up to 1.3 Å to either side of the straight path, in each of 3 gaps between atomic planes, and chose the gap. Its lowest route gave the free path's starts. The plane waves faded out smoothly about a cutoff of 480 eV, with Gaussian smearing of 0.2 eV, and energies are taken to zero width. It was relaxed on 9×7×2 (generalised) k-points, and its energy is on 15×12×2 (generalised). The DFT code's search for lower electronic states ran on each final structure, on the coarser mesh, and included magnetic ones. PBEsol, RPBE and LDA repeated the highest points as single points on r²SCAN's structures, at 360, 360 and 360 eV. The structures were scaled by 0.999 for PBEsol, 1.019 for RPBE and 0.990 for LDA, which brings the pure host to that functional's own volume. There is no spin–orbit coupling, and no vibration or temperature. Neighbours are listed out to 2.80 Å, or to 1.22 times the nearest one's distance if that is more.", "known_errors": "The energy of slip hasn't been checked against measurements. Cells half as long again moved six curves' tops by 0.3% on average. A search on a wider grid, with about four times the points, found no lower unbroken path for any of 20 curves drawn at random.", "geometry_r2SCAN": {"vector_in_the_printed_cells_ang": [-3.698, 0.0, 0.0], "its_length_ang": 3.698, "gap_between_the_atomic_planes_ang": 0.615}, "straight_path": {"highest_energy_mJ_per_m2": {"r2SCAN": 1678, "PBEsol": 1814, "RPBE": 1444, "LDA": 1850}, "agreement": "The methods agree on the sign. They span 406, or 24% of their mean size.", "its_share_of_the_vector": 0.5, "steepest_slope_r2SCAN_GPa": 15.78, "curve_r2SCAN": {"share_of_the_vector": [0.071, 0.143, 0.214, 0.286, 0.357, 0.429, 0.5], "energy_mJ_per_m2": [108, 408, 813, 1195, 1475, 1630, 1678], "restoring_stress_GPa": [8.07, 14.12, 15.63, 12.81, 8.05, 3.7, 0.0], "expansion_along_the_normal_ang": [0.02, 0.08, 0.18, 0.32, 0.44, 0.53, 0.55], "shortest_distance_across_the_plane_ang": ["Ni–Si 2.32", "Ni–Si 2.27", "Ni–Si 2.22", "Ni–Si 2.21", "Ni–Si 2.23", "Si–Ni 2.24", "Ni–Si 2.24"]}, "at_the_highest_point_r2SCAN": {"on_the_coarser_mesh_mJ_per_m2": 1676, "nearest_inequivalent_atoms": [{"element": "Ni", "height_ang": -3.47, "neighbours_ang": "2 Si at 2.315, 1 Si at 2.434, 4 Ni at 2.542, 2 Si at 2.547, 1 Ni at 2.560, 1 Ni at 2.621, 2 Ni at 2.690", "bader_charge_e": -0.18}, {"element": "Si", "height_ang": -2.85, "neighbours_ang": "1 Ni at 2.281, 4 Ni at 2.306, 2 Ni at 2.315, 2 Ni at 2.541, 1 Ni at 2.686", "bader_charge_e": 0.55}, {"element": "Ni", "height_ang": -2.45, "neighbours_ang": "1 Si at 2.289, 1 Si at 2.308, 2 Si at 2.316, 1 Ni at 2.535, 2 Ni at 2.544, 2 Ni at 2.642, 1 Si at 2.686, 2 Ni at 2.687", "bader_charge_e": -0.34}, {"element": "Ni", "height_ang": -1.6, "neighbours_ang": "3 Si at 2.308, 2 Ni at 2.497, 1 Ni at 2.523, 1 Ni at 2.569, 1 Ni at 2.621, 2 Ni at 2.642, 1 Si at 2.689", "bader_charge_e": -0.19}, {"element": "Si", "height_ang": -1.18, "neighbours_ang": "1 Ni at 2.240, 2 Ni at 2.281, 1 Ni at 2.311, 2 Ni at 2.316, 1 Ni at 2.434, 1 Ni at 2.689", "bader_charge_e": 0.6}, {"element": "Ni", "height_ang": -0.69, "neighbours_ang": "1 Si at 2.240, 2 Si at 2.281, 1 Si at 2.304, 2 Ni at 2.497, 1 Ni at 2.523, 1 Ni at 2.535", "bader_charge_e": -0.44}], "cell_ang": [[3.699, 0.0, 0.0], [0.0, 4.93, 0.0], [-1.849, 0.0, 21.583]], "atoms_ang": ["Ni 0.925 4.720 0.243", "Si 2.774 1.034 0.889", "Ni 2.774 3.307 1.271", "Ni 0.925 1.623 2.105", "Si 0.925 3.896 2.496", "Ni 2.774 0.209 3.136", "Ni 2.774 2.674 3.751", "Si 0.925 1.431 4.378", "Ni 0.925 4.087 4.777", "Ni 2.774 0.842 5.626", "Si 2.774 3.499 6.041", "Ni 0.925 2.256 6.529", "Ni 2.774 4.720 7.919", "Si 0.925 1.034 8.407", "Ni 0.925 3.307 8.822", "Ni 2.774 1.623 9.671", "Si 2.774 3.896 10.070", "Ni 0.925 0.209 10.697", "Ni 0.925 2.674 11.312", "Si -0.925 1.431 11.951", "Ni -0.925 4.087 12.343", "Ni 0.925 0.842 13.177", "Si 0.925 3.499 13.559", "Ni -0.925 2.256 14.205", "Ni -0.925 4.720 14.820", "Si 0.925 1.034 15.459", "Ni 0.925 3.307 15.844", "Ni -0.925 1.623 16.684", "Si -0.925 3.896 17.064", "Ni 0.925 0.209 17.706", "Ni 0.925 2.674 18.325", "Si -0.925 1.431 18.967", "Ni -0.925 4.087 19.347", "Ni 0.925 0.842 20.187", "Si 0.925 3.499 20.572", "Ni -0.925 2.256 21.211"]}}, "free_path": {"highest_energy_mJ_per_m2": {"r2SCAN": 1642, "PBEsol": 1775, "RPBE": 1411, "LDA": 1810}, "agreement": "The methods agree on the sign. They span 399, or 24% of their mean size.", "its_share_of_the_vector": 0.5, "curve_r2SCAN": {"share_of_the_vector": [0.071, 0.143, 0.214, 0.286, 0.357, 0.429, 0.5, 0.571, 0.643, 0.714, 0.786, 0.857, 0.929], "energy_mJ_per_m2": [106, 387, 764, 1140, 1429, 1591, 1642, 1591, 1429, 1140, 764, 387, 106], "restoring_stress_GPa": [7.78, 13.06, 15.0, 13.06, 8.51, 3.9, 0.0, -3.9, -8.51, -13.06, -15.0, -13.06, -7.78], "expansion_along_the_normal_ang": [0.02, 0.07, 0.16, 0.28, 0.41, 0.49, 0.52, 0.49, 0.41, 0.28, 0.16, 0.07, 0.02], "move_to_the_side_ang": [0.0, 0.0, 0.0, 0.0, 0.0, 0.0, 0.0, 0.0, 0.0, 0.0, 0.0, 0.0, 0.0], "shortest_distance_across_the_plane_ang": ["Ni–Si 2.32", "Ni–Si 2.28", "Ni–Si 2.23", "Ni–Si 2.23", "Ni–Si 2.24", "Ni–Si 2.25", "Ni–Si 2.25", "Ni–Si 2.25", "Ni–Si 2.24", "Ni–Si 2.23", "Ni–Si 2.23", "Ni–Si 2.28", "Ni–Si 2.32"]}, "at_the_highest_point_r2SCAN": {"on_the_coarser_mesh_mJ_per_m2": 1640, "nearest_inequivalent_atoms": [{"element": "Ni", "height_ang": -2.42, "neighbours_ang": "1 Si at 2.270, 1 Si at 2.293, 2 Si at 2.324, 1 Ni at 2.533, 2 Ni at 2.545, 2 Ni at 2.618, 2 Ni at 2.705, 1 Si at 2.732", "bader_charge_e": -0.34}, {"element": "Ni", "height_ang": -1.59, "neighbours_ang": "2 Si at 2.305, 1 Si at 2.354, 1 Ni at 2.492, 2 Ni at 2.506, 1 Ni at 2.566, 2 Ni at 2.618, 1 Ni at 2.639, 1 Si at 2.645", "bader_charge_e": -0.18}, {"element": "Si", "height_ang": -1.17, "neighbours_ang": "3 Ni at 2.252, 2 Ni at 2.324, 1 Ni at 2.354, 1 Ni at 2.402, 1 Ni at 2.645", "bader_charge_e": 0.61}, {"element": "Ni", "height_ang": -0.68, "neighbours_ang": "3 Si at 2.252, 1 Si at 2.322, 1 Ni at 2.494, 2 Ni at 2.506, 1 Ni at 2.533", "bader_charge_e": -0.47}, {"element": "Si", "height_ang": 1.18, "neighbours_ang": "2 Ni at 2.250, 1 Ni at 2.255, 2 Ni at 2.324, 1 Ni at 2.354, 1 Ni at 2.399, 1 Ni at 2.643", "bader_charge_e": 0.61}, {"element": "Ni", "height_ang": 1.59, "neighbours_ang": "2 Si at 2.306, 1 Si at 2.354, 1 Ni at 2.494, 2 Ni at 2.507, 1 Ni at 2.567, 2 Ni at 2.619, 1 Ni at 2.640, 1 Si at 2.643", "bader_charge_e": -0.17}], "cell_ang": [[3.699, 0.0, 0.0], [0.0, 4.93, 0.0], [-1.849, 0.002, 21.551]], "atoms_ang": ["Ni 0.925 4.733 0.271", "Si 2.774 1.051 0.912", "Ni 2.774 3.324 1.296", "Ni 0.925 1.639 2.129", "Si 0.925 3.899 2.531", "Ni 2.774 0.214 3.150", "Ni 2.774 2.678 3.777", "Si 0.925 1.386 4.394", "Ni 0.925 4.085 4.816", "Ni 2.774 0.813 5.645", "Si 2.774 3.425 6.060", "Ni 0.925 2.241 6.553", "Ni 2.774 4.710 7.913", "Si 0.925 0.963 8.410", "Ni 0.925 3.281 8.820", "Ni 2.774 1.624 9.652", "Si 2.774 3.854 10.072", "Ni 0.925 0.215 10.690", "Ni 0.925 2.681 11.316", "Si -0.925 1.437 11.937", "Ni -0.925 4.105 12.337", "Ni 0.925 0.862 13.171", "Si 0.925 3.517 13.555", "Ni -0.925 2.270 14.195", "Ni -0.925 4.733 14.814", "Si 0.925 1.049 15.452", "Ni 0.925 3.318 15.838", "Ni -0.925 1.637 16.676", "Si -0.925 3.908 17.059", "Ni 0.925 0.223 17.698", "Ni 0.925 2.688 18.319", "Si -0.925 1.443 18.959", "Ni -0.925 4.102 19.342", "Ni 0.925 0.853 20.180", "Si 0.925 3.514 20.566", "Ni -0.925 2.268 21.203"]}}, "perfect_crystal_r2SCAN": {"space_group": "Pnma (62)", "unstrained_cell_to_which_the_indices_refer": {"a_ang": 4.93, "b_ang": 3.698, "c_ang": 7.01, "alpha": 90.0, "beta": 90.0, "gamma": 90.0}, "bulk_modulus_at_fixed_shape_and_sites_GPa": 227, "atoms": [{"element": "Ni", "neighbours_ang": "2 Si at 2.319, 1 Si at 2.393, 4 Ni at 2.542, 2 Si at 2.549, 1 Ni at 2.560, 1 Ni at 2.614, 2 Ni at 2.686", "bader_charge_e": -0.19}, {"element": "Si", "neighbours_ang": "3 Ni at 2.293, 1 Ni at 2.305, 2 Ni at 2.319, 1 Ni at 2.393, 2 Ni at 2.549, 1 Ni at 2.684", "bader_charge_e": 0.56}, {"element": "Ni", "neighbours_ang": "3 Si at 2.293, 1 Si at 2.305, 2 Ni at 2.543, 1 Ni at 2.560, 1 Ni at 2.614, 2 Ni at 2.639, 1 Si at 2.684, 2 Ni at 2.686", "bader_charge_e": -0.37}]}, "run_times": ["r²SCAN relaxation of the perfect crystal, in the DFT code (12 atoms): 163 s on 8 vCPUs (AMD EPYC).", "a search of paths of slip on the learned potential PET-MAD (24 atoms): 95 s on 16 vCPUs (AMD EPYC).", "r²SCAN single points of the perfect crystal, in the DFT code (36 atoms): 190 s on 8 vCPUs (AMD EPYC).", "r²SCAN relaxations and single points along a slip, in the DFT code, 20 runs (36 atoms): 218 to 458 s each on 16 vCPUs (AMD EPYC).", "PBEsol search for the perfect crystal's volume, in the DFT code (12 atoms): 24 s on 8 vCPUs (AMD EPYC).", "PBEsol single points on r²SCAN's structures, in the DFT code (36 atoms): 191 s on 16 vCPUs (AMD EPYC).", "RPBE search for the perfect crystal's volume, in the DFT code (12 atoms): 45 s on 8 vCPUs (AMD EPYC).", "RPBE single points on r²SCAN's structures, in the DFT code (36 atoms): 272 s on 16 vCPUs (AMD EPYC).", "LDA search for the perfect crystal's volume, in the DFT code (12 atoms): 35 s on 8 vCPUs (AMD EPYC).", "LDA single points on r²SCAN's structures, in the DFT code (36 atoms): 226 s on 16 vCPUs (AMD EPYC)."]}